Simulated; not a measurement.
{"formula": "SrScIn", "space_group": "P6_3/mmc", "property": "Bader charges", "method": {"name": "r²SCAN, with Bader's analysis of the density", "program": "our DFT code", "known_error": "In our tests on over 100 crystals, our DFT code's and VASP's mean charges of an element differed by 0.01 e in the median, and by about 0.3 e at most, in perchlorates, where our DFT code's match a calculation with all the electrons."}, "notes": ["A Bader charge is not an oxidation state: in a salt it's usually smaller, and in an alloy it also counts how the atoms share the space.", "Our own script averages the atoms' charges, and gives any maximum of the density on a bond between two like atoms of a non-metal or metalloid to those atoms.", "Electrons between the atoms, as in an electride, count as an atom's unless the density has a maximum there."], "structure": {"cell": {"a": 5.275, "c": 7.472}, "sites": [["Sr", "2a", 0, 0, 0], ["Sc", "2c", "1/3", "2/3", 0.25], ["In", "2d", "1/3", "2/3", 0.75]], "relaxed_in": "r²SCAN", "starting_structure": "a guess, made by putting other elements into a known structure and scaling its cell"}, "values": {"mean_charges_e": {"Sr": 1.21, "Sc": 1.18, "In": -2.39}, "mean_basin_volumes_Å3": {"Sr": 21.2, "Sc": 18.4, "In": 50.5}}, "ground_state": {"method": "r²SCAN", "program": "our DFT code", "energy_above_hull_meV_per_atom": 156, "magnetic_order": "none"}, "run_times": {"this_property": ["Our DFT code, r²SCAN single point with Bader charges (6 atoms, 700 k-points): 9 s on 4 vCPUs (AMD EPYC)."]}}